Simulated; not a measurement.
{"formula": "MnTeI", "space_group": "Pmmn", "property": "plasma frequency and Fermi velocity", "method": {"name": "r²SCAN+rVV10", "program": "The DFT code and BoltzTraP2 26.3.1", "known_error": "In our tests on 28 metals, its plasma frequencies missed the measured ones by 13% in the median and were mostly too high, most of all in the magnets Fe and FeSn, at 1.7 and 2.6 times the measured."}, "notes": ["BoltzTraP2 interpolated the bands from 210 irreducible k-points. The sums over the Fermi surface are at 300 K, without spin–orbit coupling. The plasma frequency is Drude's, unscreened. All electrons are taken to have one mean free path λ, which isn't calculated. Correlations that make electrons heavier are left out.", "These are the figures of the magnetic order that is given, and can change much with that order.", "The remaining notes are on the crystal's structure and ground state.", "Without a U, r²SCAN+rVV10 can turn an insulating oxide or halide with moments into a metal.", "r²SCAN+rVV10 can give a metal moments that are too large, or that the real one lacks, and can choose the wrong order.", "r²SCAN's large moments on Mn made several metals' volumes over 5% too large in our tests."], "caution": "The crystal's structure or ground state is in some doubt; see the notes after the results.", "values": {"plasma_frequency_eV": 2.86, "rms_fermi_velocity_1e5_m_per_s": 4.29, "resistivity_times_mean_free_path_1e-16_ohm_m2": 28.3, "lowest_plasma_frequency_eV": 2.45, "highest_plasma_frequency_eV": 3.42, "resistivity_times_mean_free_path_along_best_axis_1e-16_ohm_m2": 23.5, "resistivity_times_mean_free_path_along_worst_axis_1e-16_ohm_m2": 33.0, "spin_polarisation_of_current_percent": 100}, "structure": {"origin_choice": 2, "cell": {"a": 3.9, "b": 5.719, "c": 8.055}, "sites": [["Mn", "2a", 0.25, 0.25, 0.1355], ["Te", "2b", 0.25, 0.75, 0.1071], ["I", "2b", 0.25, 0.75, 0.6245]], "relaxed_in": "r²SCAN+rVV10", "starting_structure": "a guess, made by putting other elements into a structure that a learned potential had relaxed, and scaling its cell"}, "ground_state": {"method": "r²SCAN+rVV10", "program": "dft", "energy_above_hull_meV_per_atom": 88, "magnetic_order": "ferromagnetic"}, "notes_on_the_results": {"notes": ["The plasma frequency is 3.42 eV along b, 2.61 along a and 2.45 along c, with a root mean square of 2.86.", "The resistivity times λ is 23.5 × 10⁻¹⁶ Ω m² along b, 30.3 along a and 33.0 along c, with a harmonic mean of 28.3.", "The mean plasma frequency is 2.86 eV for the majority spin and 0.00 eV for the minority spin, which add in squares. In these sums the two spins have 0.51 and 0.00 states per eV and atom. With one relaxation time, the current's spin polarisation is 100%, in favour of the majority spin.", "The remaining notes are on the crystal's structure and ground state.", "The crystal's relaxation moved far from the starting structure."]}, "run_times": {"this_property": ["r²SCAN+rVV10 single point with band energies, 3 runs (6 atoms, 490 k-points, spin-polarised): from 13 s (bands at 210 k-points) to 31 s (bands at 320 k-points) on 16 vCPUs (Intel Xeon), summing to 60 s.", "BoltzTraP2, band interpolation and Boltzmann transport, 2 runs (6 atoms, 6 bands): 4 s (210 irreducible k-points) and 5 s (84 irreducible k-points) on 4 vCPUs (AMD EPYC).", "Together these used 17 vCPU-minutes."]}}